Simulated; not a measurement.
{"subject": "Segregation of N to the (11-24)[1-100] symmetric tilt boundary of Ru (hcp)", "series": ["Guests at the (11-24)[1-100] symmetric tilt boundary of Ru (hcp), in which the guest changes", "N at the grain boundaries of Ru (hcp), in which the boundary changes", "N at the (11-24)[1-100] symmetric tilt boundary of hcp metals, in which the host changes"], "method": "Plane-wave PAW r²SCAN, at a cutoff of 510 eV, with no spin–orbit coupling, zero-point energy or entropy. The periodic cell has 120 sites and one guest for every 0.65 nm² of the boundary, 8.3 Å from its images. Its size is fixed, and its second boundary, whose atoms are held, is 12.9 Å away. The learned potential PET-MAD proposed forms at the boundary from 51 starts. r²SCAN relaxed 6 of those forms, mostly the likeliest to be lowest. The perfect crystal, in a cell of 96 sites, was searched likewise. The starts had the guest both on sites and in holes, and an atom that it replaces goes to the perfect crystal. A guest beside a vacancy wasn't tried, and a large one may lie lower there. Relaxations ran to 0.015 eV/Å, looser than the program's default, on 6 k-points with a Gaussian smearing of 0.25 eV. Each energy is a single point on 34 k-points, at a smearing of 0.15 eV, with a search for lower electronic states, extrapolated to no smearing. In those the program solves a few k-points and interpolates to the rest, which isn't its default, and the search's trials take a coarser mesh. The other cells' meshes are about as dense. The other methods are such single points on r²SCAN's lowest structures, scaled to their own volume of Ru: PBEsol (480 eV, lengths × 0.9954) and RPBE (480 eV, lengths × 1.0116). Neighbours are an element's atoms up to 1.25 times as far as its nearest. A segregation energy is a form's energy less that of the guest's lowest form in the perfect crystal, so a negative one means that the boundary binds it. Whether the guest would dissolve or precipitate isn't tested.", "known_errors": "In our tests on 14 cases in metals, twice the area moved the lowest segregation energy by 0.04 eV on average (6% of the mean size, and at most 0.20 eV), and the change in the work of separation by 0.05 eV on average (5% of the mean size, and at most 0.39 eV). Harder searches on other potentials found a form over 0.05 eV lower, in the bulk or at the boundary, in none of 40 random cases, and on the faces in 1 of 40.", "lab_check": "This sort missed its lab check, of segregation energies in metals. Differences between guests' enthalpies in one metal were off by 0.43 eV, or 139% of their measured size. The median of three of our higher-energy boundaries stood for a polycrystal. Ours is the lowest site's energy at 0 K, while a measurement is made hot, and averages over many sites.", "clean_boundary": {"method": "r²SCAN", "crystal": "hcp", "disorientation_deg": 76.47, "energy_J_m2": 1.985, "excess_volume_A": 0.33, "work_of_separation_J_m2": 5.03, "roomiest_hole_radius_A": 2.19, "roomiest_hole_radius_in_the_bulk_A": 1.89, "repeat_in_coincidence_cells": 1, "found_by": "A search of 1,062 trials on interatomic potentials, ranked by the learned PET-MAD, varied the grains' slide, the boundary's number of atoms and its repeat, at the crystal's composition. r²SCAN relaxed the lowest candidates, and this is the lowest of those that ended soundly, or the simplest that ties with it."}, "in_the_perfect_crystal": [{"form": "interstitial", "r²SCAN": {"nearest_site_of_the_clean_cell_A": 1.89, "guest_to_neighbours_A": {"Ru": [2.0, 2.01, 2.01, 2.01, 2.01, 2.01]}, "guest_Voronoi_volume_A3": 8.1, "largest_move_of_the_host_A": 0.12, "guest_Bader_charge_e": -1.13}}, {"form": "interstitial", "r²SCAN": {"nearest_site_of_the_clean_cell_A": 1.5, "guest_to_neighbours_A": {"Ru": [1.84, 1.87, 1.87, 1.87]}, "guest_Voronoi_volume_A3": 9.5, "largest_move_of_the_host_A": 0.33, "guest_Bader_charge_e": -0.99, "above_the_lowest_eV": 0.19}}], "at_the_boundary": [{"form": "interstitial, on the plane", "such_places_per_nm2": 6.2, "r²SCAN": {"nearest_site_of_the_clean_cell_A": 1.7, "guest_to_neighbours_A": {"Ru": [1.9, 2.02, 2.02, 2.11, 2.11]}, "guest_Voronoi_volume_A3": 10.3, "largest_move_of_the_host_A": 0.2, "guest_Bader_charge_e": -1.02, "segregation_energy_eV": -1.81}}, {"form": "interstitial, on the plane", "such_places_per_nm2": 6.2, "r²SCAN": {"nearest_site_of_the_clean_cell_A": 1.78, "guest_to_neighbours_A": {"Ru": [1.94, 1.98, 1.98, 2.09, 2.31, 2.31]}, "guest_Voronoi_volume_A3": 9.8, "largest_move_of_the_host_A": 0.16, "guest_Bader_charge_e": -1.05, "segregation_energy_eV": -1.26}}, {"form": "interstitial, on the plane", "such_places_per_nm2": 6.2, "r²SCAN": {"nearest_site_of_the_clean_cell_A": 1.63, "guest_to_neighbours_A": {"Ru": [1.93, 2.02, 2.02, 2.1, 2.1]}, "guest_Voronoi_volume_A3": 10.5, "largest_move_of_the_host_A": 0.37, "guest_Bader_charge_e": -1.02, "segregation_energy_eV": -1.25}}, {"form": "interstitial, 0.9 Å from the plane", "such_places_per_nm2": 12.4, "r²SCAN": {"nearest_site_of_the_clean_cell_A": 1.86, "guest_to_neighbours_A": {"Ru": [1.95, 1.96, 1.98, 2.03, 2.04]}, "guest_Voronoi_volume_A3": 9.6, "largest_move_of_the_host_A": 0.12, "guest_Bader_charge_e": -1.04, "segregation_energy_eV": -0.92}}, {"form": "in place of Ru, 0.9 Å from the plane", "such_places_per_nm2": 12.4, "r²SCAN": {"site_without_the_guest": {"neighbours": "10 Ru at a mean 2.63 Å", "Voronoi_volume_A3": 14.0}, "guest_off_that_site_A": 1.08, "guest_to_neighbours_A": {"Ru": [1.92, 1.99, 2.05, 2.06]}, "guest_Voronoi_volume_A3": 11.7, "largest_move_of_the_host_A": 0.33, "guest_Bader_charge_e": -0.97, "segregation_energy_eV": -0.79}}, {"form": "interstitial, 1.5 Å from the plane", "such_places_per_nm2": 12.4, "r²SCAN": {"nearest_site_of_the_clean_cell_A": 1.68, "guest_to_neighbours_A": {"Ru": [1.91, 1.97, 1.98, 2.01, 2.05, 2.34]}, "guest_Voronoi_volume_A3": 8.6, "largest_move_of_the_host_A": 0.24, "guest_Bader_charge_e": -1.11, "segregation_energy_eV": -0.47}}], "lowest_form": {"segregation_energy_eV": {"r²SCAN": -1.81, "PBEsol": -1.83, "RPBE": -1.67}, "agreement": "The methods agree on the sign. In r²SCAN, PBEsol and RPBE the boundary binds the guest. They span 0.16 eV, or 9% of the largest."}, "cohesion": {"method": "The cell is parted at the weakest cut that was found for the clean boundary (others may be as weak) by 13 Å of vacuum, with a dipole correction, and relaxed. The change in the work of separation is the guest's energy on the faces less that in its lowest form at the boundary (Rice and Wang's measure), so a positive one strengthens it and a negative one embrittles it. This is ideal brittle parting, with no plasticity, and it matters only as far as the guest gathers there. r²SCAN relaxed 4 of the potential's forms on the faces.", "lab_check": "This sort passed its lab check, of the sign of a guest's effect on cohesion in metals. Most of those measurements are loose, and the size of the change is unchecked.", "doubts": ["Some of these results are doubtful; see the notes after them."], "with_the_guest_in_its_lowest_form_on_or_just_under_either_face": {"form": "added, 0.8 Å beyond the outermost plane of a face", "r²SCAN": {"guest_to_neighbours_A": {"Ru": [1.91, 1.93, 1.99]}, "largest_move_of_the_host_A": 0.26, "guest_Bader_charge_e": -0.93, "change_in_work_function_eV": 0.29, "segregation_energy_eV": -2.74}, "change_in_work_of_separation_eV_per_guest": {"r²SCAN": -0.93, "PBEsol": -0.95, "RPBE": -1.09}, "at_this_coverage": {"r²SCAN": {"J_m2": -0.23, "percent_of_the_clean_work": -4.6}}, "agreement": "The methods agree on the sign. In r²SCAN, PBEsol and RPBE it lowers the work of separation of the boundary. They span 0.16 eV, or 15% of the largest."}, "with_the_guest_left_where_that_cut_finds_it": {"form": "added, 0.8 Å beyond the outermost plane of a face", "r²SCAN": {"guest_to_neighbours_A": {"Ru": [1.91, 1.92, 2.0]}, "largest_move_of_the_host_A": 0.24, "guest_Bader_charge_e": -0.92, "change_in_work_function_eV": 0.28, "segregation_energy_eV": -2.73}, "change_in_work_of_separation_eV_per_guest": {"r²SCAN": -0.93, "PBEsol": -0.98, "RPBE": -1.11}, "at_this_coverage": {"r²SCAN": {"J_m2": -0.23, "percent_of_the_clean_work": -4.6}}, "agreement": "The methods agree on the sign. In r²SCAN, PBEsol and RPBE it lowers the work of this parting, which isn't the easiest. They span 0.18 eV, or 16% of the largest."}, "notes_on_the_results": {"doubts": ["In r²SCAN, on the faces, the cell without the guest is magnetic, which may be an artefact."]}}, "structure": {"about": "The lowest form at the boundary, relaxed in r²SCAN, in Å, from the guest outwards. The boundary is normal to z.", "cell": [[4.684, -6.886, 0.0], [4.684, 6.886, 0.0], [0.0, 0.0, 25.767]], "atoms": "N 0.00 0.00 0.00; Ru -0.79 1.73 0.00; Ru -0.76 -0.54 1.79; Ru -0.76 -0.54 -1.79; Ru 1.65 0.56 -1.19; Ru 1.65 0.56 1.19; Ru -2.33 -1.97 0.00; Ru 2.45 -1.95 0.00; Ru 0.08 -2.96 1.16; Ru 0.07 -2.96 -1.16; Ru 0.03 1.88 -2.71; Ru 0.03 1.88 2.71; Ru -3.11 0.53 1.16; Ru -3.11 0.53 -1.16; Ru 1.65 -1.61 2.64; Ru 1.65 -1.61 -2.64; Ru -2.27 2.95 -1.83; Ru -2.27 2.95 1.83; Ru 0.06 3.98 -1.19; Ru 0.06 3.98 1.19; Ru 2.41 2.96 -1.81; Ru 2.41 2.96 1.81; Ru -2.25 0.80 -3.56; Ru -2.25 0.80 3.56; Ru -3.03 -1.58 2.64; Ru -3.03 -1.58 -2.64; Ru 0.05 -0.27 -4.34; Ru 0.05 -0.27 4.35; Ru 3.93 -0.49 -1.81; Ru 3.93 -0.49 1.81; Ru 2.44 0.78 -3.59; Ru 2.44 0.78 3.59; Ru -0.76 -2.64 3.56; Ru -0.76 -2.64 -3.56; Ru -0.76 -5.39 0.00; Ru -0.76 4.24 -3.58; Ru -0.76 4.24 3.58; Ru 1.63 3.18 -4.36; Ru 1.63 3.18 4.36; Ru -0.72 2.12 -5.21; Ru -0.72 2.12 5.21; Ru 0.02 -5.03 2.65; Ru 0.02 -5.03 -2.65; Ru -2.29 -1.32 5.21; Ru -2.29 -1.32 -5.21; Ru 2.39 -1.32 5.20; Ru 2.39 -1.33 -5.21; Ru 1.61 -3.70 -4.38; Ru 1.61 -3.70 4.38; Ru 1.61 1.05 -6.03; Ru 1.61 1.05 6.04; Ru 0.06 -2.39 -6.03; Ru 0.06 -2.39 6.03; Ru -3.07 1.05 -6.02; Ru -3.07 1.05 6.02; Ru -0.73 0.00 -6.88; Ru -0.73 0.00 6.88; Ru -0.72 -4.77 5.21; Ru -0.72 -4.77 -5.21; Ru 0.06 4.49 -6.03; Ru 0.06 4.49 6.03; Ru 0.06 6.62 -4.35; Ru 0.06 6.62 4.35; Ru 3.95 0.00 -6.88; Ru 3.95 0.00 6.88; Ru 1.63 -1.07 -7.71; Ru 1.63 -1.07 7.71; Ru -2.28 3.44 -6.89; Ru -2.28 3.44 6.89; Ru -2.28 -3.45 6.89; Ru -2.28 -3.45 -6.89; Ru 0.05 2.37 -7.70; Ru 0.05 2.37 7.70; Ru -3.06 -1.07 -7.70; Ru -3.06 -1.07 7.71; Ru -0.72 -2.13 8.56; Ru -0.72 -2.13 -8.56; Ru 0.05 -4.52 -7.70; Ru 0.05 -4.52 7.71; Ru -2.28 1.32 8.56; Ru -2.29 1.32 -8.56; Ru 2.40 1.32 -8.56; Ru 2.40 1.32 8.56; Ru 0.09 0.25 -9.33; Ru 0.10 0.25 9.33; Ru -0.72 4.76 -8.55; Ru -0.72 4.76 8.55; Ru 1.58 -3.19 -9.33; Ru 1.58 -3.19 9.33; Ru 1.58 3.70 9.33; Ru 1.58 3.70 -9.33; Ru -2.31 -0.81 10.27; Ru -2.32 -0.81 -10.27; Ru 2.37 -0.80 10.27; Ru 2.37 -0.80 -10.27; Ru -0.69 2.64 -10.27; Ru -0.69 2.64 10.27; Ru -0.69 -4.25 10.27; Ru -0.69 -4.25 -10.27; Ru 0.08 -1.91 -11.10; Ru 0.08 -1.91 11.10; Ru 1.60 1.53 -11.10; Ru 1.60 1.53 11.10; Ru 0.10 -6.63 -9.33; Ru 0.10 -6.63 9.33; Ru -3.08 1.53 -11.10; Ru -3.08 1.53 11.10; Ru -0.72 0.51 -11.72; Ru -0.72 0.51 11.72; Ru 0.08 4.98 -11.10; Ru 0.08 4.98 11.10; Ru -2.28 -2.93 -11.72; Ru -2.28 -2.93 11.72; Ru 2.40 -2.93 -11.72; Ru 2.40 -2.93 11.72; Ru 3.96 0.51 -11.72; Ru 3.96 0.51 11.72; Ru 1.61 -0.48 -12.88; Ru 0.06 2.97 -12.88; Ru -3.07 -0.48 -12.88; Ru 0.06 -3.92 -12.88"}, "run_times": ["relaxations with the learned potential PET-MAD, which propose the guest's sites, 3 runs (96 to 120 atoms): 95 to 338 s each on 16 vCPUs (AMD EPYC).", "r²SCAN relaxation, 12 runs (96 to 121 atoms): 80 to 1,255 s each on 8 vCPUs (AMD EPYC, Intel Xeon).", "r²SCAN single point, with a search for lower electronic states, in the DFT code, 3 runs (96 to 97 atoms): 664 to 996 s each on 8 vCPUs (AMD EPYC).", "PBEsol stresses of the perfect crystal, for its lattice, in the DFT code (2 atoms): 13 s on 16 vCPUs (AMD EPYC).", "PBEsol single point, with a search for lower electronic states, in the DFT code, 2 runs (96 to 97 atoms): 510 to 578 s each on 8 vCPUs (AMD EPYC).", "RPBE stresses of the perfect crystal, for its lattice, in the DFT code (2 atoms): 13 s on 16 vCPUs (AMD EPYC).", "RPBE single point, with a search for lower electronic states, in the DFT code, 2 runs (96 to 97 atoms): 440 to 588 s each on 8 vCPUs (AMD EPYC).", "r²SCAN single point, with a search for lower electronic states, in the DFT code (120 atoms): 1,159 s on 16 vCPUs (AMD EPYC).", "r²SCAN single point, with a search for lower electronic states, in the DFT code, 11 runs (120 to 121 atoms): 44 to 234 s each on one H200.", "PBEsol single point, with a search for lower electronic states, in the DFT code, 5 runs (120 to 121 atoms): 23 to 38 s each on one H200.", "RPBE single point, with a search for lower electronic states, in the DFT code, 5 runs (120 to 121 atoms): 24 to 51 s each on one H200.", "r²SCAN relaxation (120 atoms): 927 s on 16 vCPUs (AMD EPYC).", "r²SCAN relaxation, 7 runs (120 to 121 atoms): 24 to 68 s each on one H200."]}